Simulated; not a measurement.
{"formula": "Pr2H4S", "space_group": "R-3m", "property": "Bader charges", "method": {"name": "r²SCAN, with Bader's analysis of the density", "program": "our DFT code", "known_error": "In our tests on ten compounds of lanthanides with 4f in the core, our DFT code's charge on the lanthanide was 0.03 to 0.08 e higher than VASP's, and no other element's differed by more."}, "notes": ["A Bader charge is not an oxidation state: in a salt it's usually smaller, and in an alloy it also counts how the atoms share the space.", "Our own script averages the atoms' charges, and gives any maximum of the density on a bond between two like atoms of a non-metal or metalloid to those atoms.", "The remaining notes are on the crystal's structure and ground state.", "Pr is calculated as trivalent, with its 4f electrons held in the core, so their moment and levels are left out. Its PAW file is pslibrary's, regenerated with an added f projector that was set by agreement with VASP.", "The gap in r²SCAN is typically 20 to 30% too narrow, by our tests."], "structure": {"cell": {"a": 3.945, "c": 21.842}, "sites": [["Pr", "6c", 0, 0, 0.2451], ["H", "6c", 0, 0, 0.1368], ["H", "6c", 0, 0, 0.4315], ["S", "3a", 0, 0, 0]], "relaxed_in": "r²SCAN", "starting_structure": "a guess, made by putting other elements into another crystal's structure, and relaxing or resizing it with learned potentials"}, "values": {"mean_charges_e": {"Pr": 1.91, "H": -0.63, "S": -1.32}, "mean_basin_volumes_Å3": {"Pr": 18.6, "H": 8.6, "S": 26.3}}, "ground_state": {"method": "r²SCAN", "program": "our DFT code", "energy_above_hull_meV_per_atom": 0, "magnetic_order_without_4f_moments": "none"}, "run_times": {"this_property": ["Our DFT code, r²SCAN single point with Bader charges (7 atoms, 400 k-points): 8 s on 4 vCPUs (Intel Xeon)."]}}